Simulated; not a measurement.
{"formula": "Ba2Ni5Sn4", "space_group": "C2/m", "property": "Bader charges", "method": {"name": "r²SCAN, with Bader's analysis of the density", "program": "our DFT code", "known_error": "In our tests on over 100 crystals, our DFT code's and VASP's mean charges of an element differed by 0.01 e in the median, and by about 0.3 e at most, in perchlorates, where our DFT code's match a calculation with all the electrons."}, "notes": ["Sites are numbered by element in the order of the structure's list, and are given only where an element's atoms differ by 0.05 e or more.", "A Bader charge is not an oxidation state: in a salt it's usually smaller, and in an alloy it also counts how the atoms share the space.", "Our own script averages the atoms' charges, and gives any maximum of the density on a bond between two like atoms of a non-metal or metalloid to those atoms.", "Electrons between the atoms, as in an electride, count as an atom's unless the density has a maximum there.", "The values leave out spin–orbit coupling."], "values": {"mean_charges_e": {"Ba": 1.24, "Ni": -0.36, "Sn": -0.17}, "charges_of_unlike_sites_e": {"Ni1": -0.09, "Ni2": -0.43, "Ni3": -0.42, "Sn1": -0.44, "Sn2": 0.09}, "mean_basin_volumes_Å3": {"Ba": 28.9, "Ni": 15.6, "Sn": 27.7}}, "structure": {"cell": {"a": 13.144, "b": 4.274, "c": 9.608, "beta": 113.99}, "sites": [["Ba", "4i", 0.3235, 0, 0.35], ["Ni", "2a", 0, 0, 0], ["Ni", "4i", 0.1438, 0, 0.9004], ["Ni", "4i", 0.4799, 0, 0.819], ["Sn", "4i", 0.0429, 0, 0.3221], ["Sn", "4i", 0.3463, 0, 0.9448]], "relaxed_in": "r²SCAN", "starting_structure": "a guess, made by putting other elements into another crystal's structure, and relaxing or resizing it with learned potentials"}, "ground_state": {"method": "r²SCAN", "program": "our DFT code", "energy_above_hull_meV_per_atom": 67, "magnetic_order": "none"}, "run_times": {"this_property": ["Our DFT code, r²SCAN single point with Bader charges (11 atoms, 400 k-points): 19 s on 16 vCPUs (AMD EPYC)."]}}